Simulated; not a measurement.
{"formula": "FrIn(SO4)2", "space_group": "C2/m", "property": "Bader charges", "method": {"name": "r²SCAN, with Bader's analysis of the density", "program": "our DFT code", "known_error": "In our tests on over 100 crystals, our DFT code's and VASP's mean charges of an element differed by 0.01 e in the median, and by about 0.3 e at most, in perchlorates, where our DFT code's match a calculation with all the electrons."}, "notes": ["A Bader charge is not an oxidation state: in a salt it's usually smaller, and in an alloy it also counts how the atoms share the space.", "Our own script averages the atoms' charges, and gives any maximum of the density on a bond between two like atoms of a non-metal or metalloid to those atoms.", "The values leave out spin–orbit coupling.", "The remaining notes are on the crystal's structure and ground state.", "Nearly all the compounds of Fr from which the hull is built are copies of like elements' compounds, so a missing competing phase is likelier than usual.", "The gap in r²SCAN is typically 20 to 30% too narrow, by our tests."], "values": {"mean_charges_e": {"Fr": 0.95, "In": 2.17, "S": 4.1, "O": -1.41}, "mean_basin_volumes_Å3": {"Fr": 41.2, "In": 11.3, "S": 3.5, "O": 16.2}}, "structure": {"cell": {"a": 8.398, "b": 5.366, "c": 8.968, "beta": 96.87}, "sites": [["Fr", "2a", 0, 0, 0], ["In", "2c", 0, 0, 0.5], ["S", "4i", 0.3802, 0, 0.6836], ["O", "4i", 0.2537, 0, 0.5536], ["O", "4i", 0.3191, 0, 0.828], ["O", "8j", 0.0168, 0.2751, 0.3283]], "relaxed_in": "r²SCAN", "starting_structure": "a guess, made by putting other elements into another crystal's structure, with its cell estimated from like compounds, by learned potentials and a fit to DFT's volumes"}, "ground_state": {"method": "r²SCAN", "program": "our DFT code", "energy_above_hull_meV_per_atom": 0, "magnetic_order": "none"}, "notes_on_the_results": {"notes": ["The basins leave out 5% of the cell, where the density is under 0.001 electrons per bohr³."]}, "run_times": {"this_property": ["Our DFT code, r²SCAN single point with Bader charges (12 atoms, 243 k-points): 65 s on 4 vCPUs (Intel Xeon)."]}}